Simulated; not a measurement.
{"series": "Co clusters on bare C54-TiSi₂(001)", "what_changes": "the number of atoms", "about": "These values are gathered from the members' own records, and the series may have further members that aren't given here. A pair of members is compared in the methods that have both. The methods disagree on it if two put it in opposite orders, each by more than any stated margin, and it's otherwise too close to tell if one is within that margin. Signs are counted likewise. A percentage is null where the mean size is within the margin. Agreement between methods doesn't show that they're right.", "quantities": [{"quantity": "energy per atom over the bulk metal, in eV", "methods_and_checks": ["Slab DFT in our DFT code, on the lowest flat and heaped clusters that a search with learned potentials and DFT found. Each semilocal method relaxed those, and any hybrid's or VASP's values are single points. A positive binding is a gain. One that breaks or much stretches a bond of the slab counts as reacted, and is used only where no other was found, or where most clusters react. A cluster is heaped if an atom sits on top of others, or stands over 1.2 Å above one and clearly further from the slab, so an upright one counts. Any other is called flat, and can be tilted, puckered or even three-dimensional. Either may be a saddle. This method missed our own marks against measurements. In r²SCAN+rVV10, dimers' binding on metals had a median error of 47% (0.09 eV; always guessing the measured median gives 34%), too strong in 6 of 14, with the right sign in 10 of 11 changes over 0.1 eV. Lone atoms' binding, nearly all on metals, had a median error of 26% (0.53 eV; always guessing the measured median gives 15%), too strong in 21 of 26, with the right sign in 48 of 62 changes over 0.1 eV. Whether the flat cluster of six is the lower gave the observed wetting in 50 of 59 pairs, and wrongly said 'wets' in 9 and 'does not wet' in 0, while guessing that metals alone are wetted gets 50. No nitride, silica or passivated face was among these. The search can miss a form's lowest cluster, and the slab, its mesh or a sheet's cell can be too small. A search of twice the effort from another seed, on 25 random pairs whose surface mostly stays intact, ended over 0.1 eV lower for 8 of 129 structures and as much higher for 1 (by at most 1.2 eV, or 11% of that one's binding against free atoms). It found 6 forms that the first hadn't, and missed 3. With a denser mesh (and a metal one layer thicker) or a wider sheet, the binding per atom of 12 clusters of four against free atoms moved by at most 0.09 eV (2%). Heaped less flat moved by at most 0.11 eV (10% of its mean size), but for one case whose new search missed the lowest heap, by 2.0 eV."], "members": [{"member": "2 atoms", "note": "The surface reacts, and a lower structure may well have been missed.", "r²SCAN+rVV10": -1.38, "RPBE": -1.29}, {"member": "3 atoms", "note": "The surface reacts, and a lower structure may well have been missed.", "r²SCAN+rVV10": -1.41, "RPBE": -1.38}], "agreement": {"margin": 0.04, "RPBE against r²SCAN+rVV10": {"on_each_member's_sign": {"agree": 2, "disagree": 0}, "on_each_pair's_order": {"agree": 0, "disagree": 0, "too_close_to_tell": 1}, "mean_difference": 0.06, "mean_absolute_difference_as_percent_of_the_mean_size": 4.3, "mean_absolute_difference_in_changes_between_members_as_percent_of_their_mean_size": null}}}]}